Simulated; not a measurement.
{"material": "P2/c MgWO₄(110) on Fd-3m Lu₂Sn₂O₇(110)", "family": "junctions of semiconductors and insulators", "design": {"substrate": "Lu2Sn2O7", "film": "MgWO4", "fit": 1}, "method": "One abrupt interface between two stoichiometric slabs in vacuum, at 0 K, with the film strained to the substrate. Indices are on the axes of each space group's standard setting. Each crystal was relaxed beforehand in r²SCAN+rVV10 in VASP. The learned potential PET-MAD ranked its faces and endings, and with D3 chose the arrangement, and but for magnetic metals and some other magnets set the film's thinning and inner displacements and each slab's far face, which DFT holds as they are. r²SCAN+rVV10 in our DFT code (PAW, 480 eV, dipole correction) relaxed up to 6 Å on each side of the interface, and the same atoms of each slab alone, for up to three pairs of endings. The values are those of the pair with the highest work of separation less the cost of its two cuts, which is the potential's less what the bare slabs gain in DFT. Band edges are those of the unstrained bulk crystals in HSE06, plus any spin–orbit shift from r²SCAN in VASP, lined up by the atoms' potentials in each slab's middle, and followed to the interface along any field there.", "check_against_measurements": {"summary": "The valence offsets were compared with published measurements on 103 pairs, whatever face was measured, and the conduction offsets on 40, many of them derived from measured gaps. They were 0.91 and 0.93 eV off (root mean square). Half of the valence offsets were within 0.38 eV, but 19 missed by over 1 eV, and the worst by 3.9 eV. Sorted afterwards, those with a face that is said to be made neutral by a partly filled plane, or with a warning of a field, did no better than predicting no change, and those with a gap of over 6 eV were about 1.2 eV off. The work and the dipole are unchecked. About a fifth of the library was added after this comparison: most of its magnets, ordered alloys and semimetals, every crystal of over 24 atoms, and those with Pr, Nd or a noble gas.", "properties": {"valence offset": {"bar": "missed, with a mean error in a change of 0.92 eV, against a bar of 0.35 and 1.76 for predicting no change", "least_change_taken_as_resolved": "0.95 eV"}, "conduction offset": {"bar": "missed, with a mean error in a change of 0.70 eV, against a bar of 0.35 and 1.42 for predicting no change", "least_change_taken_as_resolved": "0.95 eV"}}}, "known_limit": "Where our DFT code holds a lanthanide's 4f shell in the core, it uses pslibrary's PAW files with an added f projector. That projector was set by agreement with VASP, so a repeat in VASP isn't wholly independent.", "warnings": ["The 4f electrons of Lu are held in the core, as for a trivalent atom, by pslibrary's PAW files with an added f projector that was set by agreement with VASP.", "Nothing tests how far the two crystals would react in time, or whether this interface could be grown. Other faces, endings or oxygen contents can give very different values."], "caution": "Some of these results are doubtful; see the notes after them.", "substrate": {"formula": "Lu2Sn2O7", "space_group": "Fd-3m", "lattice_lengths_A": [10.24, 10.24, 10.24], "face": "(110)", "cells_in_the_ending": 1, "outer_planes_before_relaxing": "LuSnO₂, O₂ at 0.5 Å, Lu₂Sn₂O₆ at 2.0 Å (the cut goes through a plane of Lu₂Sn₂O₄, and leaves it partly filled, with LuSnO₂)", "on_the_relaxed_bare_face": "each element's outermost atom lies at a depth of 0.0 Å for O, 0.1 Å for Sn and 0.3 Å for Lu", "hse06_gap_eV": 4.45, "r2scan_rvv10_gap_without_spin_orbit_coupling_eV": 3.46, "spin_orbit_coupling_included": true, "bare_ionisation_energy_eV": 7.24, "bare_electron_affinity_eV": 2.79}, "film": {"formula": "MgWO4", "space_group": "P2/c", "lattice_lengths_A": [4.658, 5.651, 4.908], "face": "(110)", "cells_in_the_ending": 1, "outer_planes_before_relaxing": "MgWO₂, O₂ at 0.8 Å, O₂ at 2.0 Å, MgWO₂ at 2.7 Å", "on_the_relaxed_bare_face": "each element's outermost atom lies at a depth of 0.0 Å for O, 0.7 Å for Mg and 0.8 Å for W", "note": "The lattice lengths are the unstrained crystal's, and the bare levels the strained film's.", "hse06_gap_eV": 4.81, "r2scan_rvv10_gap_without_spin_orbit_coupling_eV": 3.78, "spin_orbit_coupling_included": true, "bare_ionisation_energy_eV": 8.41, "bare_electron_affinity_eV": 3.6}, "fit": "2 cells of MgWO₄(110) on 1 of Lu₂Sn₂O₇(110), with [1-10] along [1-10], in 74.1 Å² and 254 atoms; the film is strained by +4.3% and −1.1% in the plane and −1.2% along its normal", "values": {"valence_offset_eV": -0.31, "conduction_offset_eV": 0.05, "work_of_separation_J_per_m2": 1.19, "shortest_distance_across_A": 2.01, "interface_dipole_eV": 0.86, "alignment": "between types I and II, as the two conduction edges are nearly level"}, "standard_errors": {}, "definitions": {"valence_offset_eV": "The film's valence edge less the substrate's.", "conduction_offset_eV": "The film's conduction edge less the substrate's.", "work_of_separation_J_per_m2": "The energy to part the interface into two relaxed slabs, with the film still strained.", "shortest_distance_across_A": "The shortest distance between an atom of the substrate and one of the film.", "interface_dipole_eV": "How far joining raises the film's levels against the substrate's, from where a common vacuum level puts them."}, "search": ["the learned potential PET-MAD, with D3's dispersion, relaxed 32 placings of 2 pairs of endings, and has a work of separation of 1.14 J/m² for this one", "Lu₂Sn₂O₇ ends, before relaxing and in one cell of its face, in LuSnO₂, O₂ at 0.5 Å, Lu₂Sn₂O₆ at 2.0 Å (the cut goes through a plane of Lu₂Sn₂O₄, and leaves it partly filled, with LuSnO₂)", "MgWO₄ ends, before relaxing and in one cell of its face, in MgWO₂, O₂ at 0.8 Å, O₂ at 2.0 Å, MgWO₂ at 2.7 Å"], "other_endings": ["in the same DFT with MgWO₄ ending in O, O at 1.1 Å, MgWO₂ at 1.8 Å, MgWO₂ at 2.8 Å (the cut goes through a plane of O₂, and leaves it partly filled, with O), which ranks 0.74 J/m² behind: valence offset −1.38 eV, conduction offset −1.02 eV, dipole +0.94 eV and work of separation 0.59 J/m², with a bare ionisation energy of 9.57 eV for MgWO₄ and Mg–O nearest across (its joined cell's furthest atom, of O, moved 0.63 Å)"], "bonding": "shortest distance across 2.01 Å (W–O, the film's atom first); contacts within 1.17 times their covalent radii and 0.7 Å of both atoms' shortest: W–O 2.7 per nm² at 2.01–2.41 Å, O–Sn 1.3 per nm² at 2.02 Å, Mg–O 2.7 per nm² at 2.04–2.15 Å, O–Lu 2.7 per nm² at 2.48 Å", "structure": {"cell_A": [[7.241, 0.0, 0.0], [0.0, 10.24, 0.0], [0.0, 0.0, 53.76]], "symbols": "O O Lu Sn O O Lu Lu Sn Sn O O O O O O O O O O Lu Lu Sn Sn O O O O Lu Lu Sn Sn O O O O O O O O O O Lu Lu Sn Sn O O O O Lu Lu Sn Sn O O O O O O O O O O Lu Lu Sn Sn O O O O Lu Lu Sn Sn O O O O O O O O O O Lu Lu Sn Sn O O O O Lu Lu Sn Sn O O O O O O O O Lu Sn O O O O Mg W O O O O W Mg O O O O Mg W O O O O W Mg O O O O Mg W O O O O W Mg O O O O Mg W O O O O W Mg O O O O Mg W O O O O W Mg O O O O Mg W O O O O W Mg O O O O Mg W O O O O W Mg O O O O Mg W O O O O W Mg O O O O Mg W O O O O W Mg O O O O Mg W O O O O W Mg O O O O Mg W O O O O W Mg O O O O Mg W O O O O W Mg O O", "substrate_atoms": 110, "positions_from_the_learned_potential_A": [[5.52, 7.59, 6.52], [1.72, 7.59, 6.52], [3.62, 8.93, 6.83], [7.24, 8.69, 6.71], [1.47, 10.15, 6.85], [5.76, 10.15, 6.86], [1.82, 6.45, 8.53], [5.42, 6.45, 8.52], [1.73, 1.21, 8.38], [5.51, 1.21, 8.38], [3.62, 7.94, 8.62], [7.24, 5.31, 8.58], [7.24, 2.2, 8.31], [3.62, 0.84, 7.87], [7.24, 8.06, 8.59], [3.62, 5.1, 8.37], [1.66, 0.01, 10.01], [2.06, 2.61, 9.83], [5.17, 2.61, 9.83], [5.58, 0.01, 10.01], [7.24, 3.9, 10.14], [3.62, 8.85, 10.52], [0.0, 9.01, 10.33], [3.62, 3.92, 10.06], [5.68, 7.73, 10.64], [5.18, 5.11, 10.57], [2.05, 5.11, 10.57], [1.56, 7.73, 10.64], [5.41, 1.36, 12.08], [1.83, 1.36, 12.08], [5.45, 6.37, 12.13], [1.79, 6.37, 12.13], [7.24, 2.58, 12.06], [3.62, 0.04, 12.16], [3.62, 7.31, 12.16], [7.24, 5.46, 12.14], [3.62, 2.96, 12.02], [0.0, 9.95, 12.1], [5.19, 5.12, 13.69], [5.67, 7.68, 13.69], [1.57, 7.68, 13.69], [2.05, 5.12, 13.69], [3.62, 8.96, 13.93], [0.0, 3.84, 13.93], [3.62, 3.84, 13.93], [0.0, 8.96, 13.93], [2.05, 2.56, 14.16], [1.57, 0.0, 14.16], [5.67, 10.24, 14.16], [5.19, 2.56, 14.16], [1.81, 6.4, 15.74], [5.43, 6.4, 15.74], [1.81, 1.28, 15.74], [5.43, 1.28, 15.74], [3.62, 7.68, 15.74], [0.0, 5.12, 15.74], [0.0, 2.22, 15.74], [3.62, 0.34, 15.74], [0.0, 8.02, 15.74], [3.62, 4.78, 15.74], [1.57, 0.0, 17.31], [2.05, 2.56, 17.31], [5.19, 2.56, 17.31], [5.67, 0.0, 17.31], [0.0, 3.84, 17.55], [3.62, 8.96, 17.55], [0.0, 8.96, 17.55], [3.62, 3.84, 17.55], [5.67, 7.68, 17.79], [5.19, 5.12, 17.79], [2.05, 5.12, 17.79], [1.57, 7.68, 17.79], [5.42, 1.34, 19.36], [1.83, 1.34, 19.36], [5.44, 6.38, 19.34], [1.8, 6.38, 19.34], [7.24, 2.58, 19.41], [3.62, 0.05, 19.3], [3.62, 7.33, 19.35], [7.24, 5.47, 19.33], [3.62, 2.94, 19.45], [7.22, 9.91, 19.37], [5.18, 5.07, 20.86], [5.69, 7.69, 20.89], [1.54, 7.69, 20.86], [2.05, 5.09, 20.88], [3.62, 8.9, 21.01], [7.23, 3.9, 21.33], [3.62, 3.9, 21.39], [0.01, 8.98, 21.17], [2.07, 2.6, 21.65], [1.64, 0.0, 21.39], [5.62, 10.22, 21.45], [5.17, 2.59, 21.66], [1.85, 6.47, 22.85], [5.36, 6.47, 22.88], [1.73, 1.15, 23.02], [5.52, 1.16, 23.06], [3.55, 7.95, 22.86], [7.22, 5.35, 22.86], [0.0, 2.13, 23.1], [3.63, 0.59, 23.3], [0.07, 8.17, 23.02], [3.62, 5.09, 23.06], [1.43, 10.13, 24.61], [5.75, 0.04, 24.81], [3.66, 9.01, 24.8], [7.19, 8.65, 24.96], [5.37, 7.57, 24.76], [1.88, 7.47, 24.97], [6.37, 3.38, 47.16], [3.2, 3.9, 47.24], [1.16, 3.6, 46.57], [4.81, 3.93, 46.43], [5.18, 5.6, 46.02], [1.76, 6.95, 45.94], [4.52, 3.03, 44.91], [0.85, 4.66, 44.87], [1.74, 6.3, 44.3], [5.28, 6.38, 44.2], [3.35, 5.55, 44.06], [7.1, 7.28, 44.03], [2.09, 2.79, 43.31], [5.86, 4.55, 43.24], [3.87, 3.78, 43.06], [0.21, 3.76, 43.03], [1.12, 5.36, 42.51], [4.76, 7.12, 42.34], [0.1, 3.05, 41.39], [3.74, 4.77, 41.26], [4.68, 6.36, 40.72], [0.99, 6.36, 40.7], [6.28, 5.59, 40.52], [2.78, 7.35, 40.49], [5.0, 2.82, 39.71], [1.5, 4.58, 39.68], [6.79, 3.81, 39.5], [3.1, 3.81, 39.48], [4.04, 5.4, 38.94], [0.44, 7.12, 38.81], [3.03, 3.07, 37.84], [6.67, 4.79, 37.71], [0.37, 6.39, 37.17], [3.92, 6.39, 37.15], [1.97, 5.61, 36.97], [5.71, 7.37, 36.94], [0.69, 2.84, 36.16], [4.43, 4.6, 36.13], [2.48, 3.83, 35.95], [6.03, 3.83, 35.93], [6.97, 5.42, 35.39], [3.37, 7.14, 35.26], [5.96, 3.1, 34.29], [2.36, 4.81, 34.16], [3.29, 6.41, 33.62], [6.85, 6.41, 33.6], [4.9, 5.64, 33.42], [1.4, 7.39, 33.39], [3.62, 2.87, 32.6], [0.12, 4.63, 32.58], [5.41, 3.85, 32.4], [1.72, 3.85, 32.38], [2.66, 5.45, 31.84], [6.29, 7.17, 31.71], [1.64, 3.13, 30.74], [5.27, 4.86, 30.59], [6.19, 6.42, 30.07], [2.55, 6.4, 30.04], [0.56, 5.68, 29.84], [4.3, 7.42, 29.77], [6.57, 2.92, 29.05], [3.06, 4.61, 28.96], [1.12, 3.86, 28.78], [4.69, 3.88, 28.71], [5.59, 5.5, 28.24], [2.02, 7.27, 28.25], [4.7, 3.13, 27.12], [1.06, 4.84, 27.01], [1.77, 6.42, 26.69], [5.31, 6.69, 26.59], [3.47, 6.0, 26.31], [7.22, 7.29, 26.48], [6.37, 8.51, 47.16], [3.2, 9.02, 47.24], [1.16, 8.72, 46.57], [4.81, 9.05, 46.43], [5.18, 0.48, 46.02], [1.76, 1.83, 45.94], [4.52, 8.15, 44.91], [0.85, 9.78, 44.87], [1.74, 1.18, 44.3], [5.28, 1.26, 44.2], [3.35, 0.43, 44.06], [7.1, 2.16, 44.03], [2.09, 7.91, 43.31], [5.86, 9.67, 43.24], [3.87, 8.9, 43.06], [0.21, 8.88, 43.03], [1.12, 0.24, 42.51], [4.76, 2.0, 42.34], [0.1, 8.17, 41.39], [3.74, 9.89, 41.26], [4.68, 1.24, 40.72], [0.99, 1.24, 40.7], [6.28, 0.47, 40.52], [2.78, 2.23, 40.49], [5.0, 7.94, 39.71], [1.5, 9.7, 39.68], [6.79, 8.93, 39.5], [3.1, 8.93, 39.48], [4.04, 0.28, 38.94], [0.44, 2.0, 38.81], [3.03, 8.19, 37.84], [6.67, 9.91, 37.71], [0.37, 1.27, 37.17], [3.92, 1.27, 37.15], [1.97, 0.49, 36.97], [5.71, 2.25, 36.94], [0.69, 7.96, 36.16], [4.43, 9.72, 36.13], [2.48, 8.95, 35.95], [6.03, 8.95, 35.93], [6.97, 0.3, 35.39], [3.37, 2.02, 35.26], [5.96, 8.22, 34.29], [2.36, 9.93, 34.16], [3.29, 1.29, 33.62], [6.85, 1.29, 33.6], [4.9, 0.52, 33.42], [1.4, 2.27, 33.39], [3.62, 7.99, 32.6], [0.12, 9.75, 32.58], [5.41, 8.97, 32.4], [1.72, 8.97, 32.38], [2.66, 0.33, 31.84], [6.29, 2.05, 31.71], [1.63, 8.2, 30.77], [5.25, 9.99, 30.59], [6.19, 1.34, 30.06], [2.54, 1.35, 30.06], [0.55, 0.56, 29.88], [4.34, 2.3, 29.78], [6.48, 8.05, 29.07], [3.03, 9.81, 29.07], [1.06, 8.94, 28.97], [4.63, 9.05, 28.82], [5.6, 0.39, 28.24], [1.94, 2.04, 28.16], [4.44, 8.53, 27.1], [0.96, 9.75, 27.15], [1.64, 1.08, 26.68], [5.42, 1.34, 26.48], [3.37, 0.89, 26.04], [0.26, 1.96, 26.01]], "relaxed_positions_A": [[5.52, 7.59, 6.52], [1.72, 7.59, 6.52], [3.62, 8.93, 6.83], [7.24, 8.69, 6.71], [1.47, 10.15, 6.85], [5.76, 10.15, 6.86], [1.82, 6.45, 8.53], [5.42, 6.45, 8.52], [1.73, 1.21, 8.38], [5.51, 1.21, 8.38], [3.62, 7.94, 8.62], [7.24, 5.31, 8.58], [7.24, 2.2, 8.31], [3.62, 0.84, 7.87], [7.24, 8.06, 8.59], [3.62, 5.1, 8.37], [1.66, 0.01, 10.01], [2.06, 2.61, 9.83], [5.17, 2.61, 9.83], [5.58, 0.01, 10.01], [7.24, 3.9, 10.14], [3.62, 8.85, 10.52], [0.0, 9.01, 10.33], [3.62, 3.92, 10.06], [5.68, 7.73, 10.64], [5.18, 5.11, 10.57], [2.05, 5.11, 10.57], [1.56, 7.73, 10.64], [5.41, 1.36, 12.08], [1.83, 1.36, 12.08], [5.45, 6.37, 12.13], [1.79, 6.37, 12.13], [7.24, 2.58, 12.06], [3.62, 0.04, 12.16], [3.62, 7.31, 12.16], [7.24, 5.46, 12.14], [3.62, 2.96, 12.02], [0.0, 9.95, 12.1], [5.19, 5.12, 13.69], [5.67, 7.68, 13.69], [1.57, 7.68, 13.69], [2.05, 5.12, 13.69], [3.62, 8.96, 13.93], [0.0, 3.84, 13.93], [3.62, 3.84, 13.93], [0.0, 8.96, 13.93], [2.05, 2.56, 14.16], [1.57, 0.0, 14.16], [5.67, 10.24, 14.16], [5.19, 2.56, 14.16], [1.81, 6.4, 15.74], [5.43, 6.4, 15.74], [1.81, 1.28, 15.74], [5.43, 1.28, 15.74], [3.62, 7.68, 15.74], [0.0, 5.12, 15.74], [0.0, 2.22, 15.74], [3.62, 0.34, 15.74], [0.0, 8.02, 15.74], [3.62, 4.78, 15.74], [1.57, 0.0, 17.31], [2.05, 2.56, 17.31], [5.19, 2.56, 17.31], [5.67, 0.0, 17.31], [0.0, 3.84, 17.55], [3.62, 8.96, 17.55], [0.0, 8.96, 17.55], [3.62, 3.84, 17.55], [5.67, 7.68, 17.79], [5.19, 5.12, 17.79], [2.05, 5.12, 17.79], [1.57, 7.68, 17.79], [5.42, 1.33, 19.32], [1.83, 1.34, 19.33], [5.44, 6.38, 19.34], [1.8, 6.38, 19.33], [7.24, 2.57, 19.39], [3.63, 0.05, 19.27], [3.62, 7.34, 19.34], [7.24, 5.47, 19.3], [3.61, 2.92, 19.44], [7.22, 9.93, 19.36], [5.2, 5.07, 20.85], [5.69, 7.7, 20.88], [1.55, 7.7, 20.84], [2.04, 5.09, 20.87], [3.61, 8.91, 20.98], [7.23, 3.9, 21.31], [3.62, 3.91, 21.37], [0.01, 8.99, 21.15], [2.06, 2.63, 21.66], [1.66, 0.01, 21.34], [5.61, 10.23, 21.4], [5.17, 2.62, 21.66], [1.85, 6.49, 22.81], [5.37, 6.49, 22.82], [1.74, 1.15, 22.99], [5.5, 1.17, 23.01], [3.56, 7.96, 22.81], [7.23, 5.38, 22.79], [0.0, 2.1, 23.03], [3.63, 0.55, 23.26], [0.08, 8.17, 22.98], [3.62, 5.15, 23.01], [1.44, 10.1, 24.55], [5.74, 0.02, 24.77], [3.67, 8.99, 24.73], [7.19, 8.66, 24.91], [5.36, 7.57, 24.71], [1.91, 7.45, 24.92], [6.36, 3.39, 47.12], [3.19, 3.9, 47.2], [1.15, 3.6, 46.53], [4.8, 3.94, 46.39], [5.17, 5.6, 45.98], [1.75, 6.95, 45.9], [4.51, 3.04, 44.87], [0.84, 4.67, 44.83], [1.73, 6.3, 44.26], [5.27, 6.38, 44.16], [3.34, 5.56, 44.02], [7.09, 7.29, 43.99], [2.08, 2.79, 43.27], [5.85, 4.55, 43.2], [3.86, 3.79, 43.02], [0.2, 3.76, 42.99], [1.11, 5.36, 42.47], [4.75, 7.12, 42.3], [0.09, 3.06, 41.35], [3.73, 4.77, 41.22], [4.67, 6.37, 40.68], [0.98, 6.37, 40.66], [6.27, 5.6, 40.48], [2.77, 7.35, 40.45], [4.99, 2.83, 39.67], [1.49, 4.58, 39.64], [6.78, 3.81, 39.46], [3.09, 3.81, 39.44], [4.03, 5.41, 38.9], [0.43, 7.13, 38.77], [3.02, 3.08, 37.8], [6.66, 4.79, 37.67], [0.36, 6.39, 37.13], [3.91, 6.39, 37.11], [1.96, 5.62, 36.93], [5.7, 7.37, 36.9], [0.68, 2.85, 36.11], [4.42, 4.61, 36.09], [2.47, 3.83, 35.91], [6.02, 3.83, 35.89], [6.96, 5.43, 35.35], [3.36, 7.15, 35.22], [5.95, 3.1, 34.25], [2.35, 4.82, 34.11], [3.28, 6.41, 33.58], [6.84, 6.41, 33.56], [4.89, 5.64, 33.38], [1.39, 7.39, 33.35], [3.61, 2.87, 32.56], [0.11, 4.63, 32.54], [5.4, 3.86, 32.35], [1.71, 3.85, 32.34], [2.65, 5.45, 31.8], [6.28, 7.17, 31.66], [1.63, 3.13, 30.7], [5.25, 4.86, 30.54], [6.18, 6.43, 30.03], [2.54, 6.4, 30.0], [0.55, 5.68, 29.8], [4.29, 7.42, 29.72], [6.57, 2.92, 29.01], [3.05, 4.61, 28.92], [1.11, 3.87, 28.73], [4.68, 3.88, 28.67], [5.59, 5.5, 28.2], [2.0, 7.27, 28.2], [4.69, 3.12, 27.08], [1.05, 4.85, 26.94], [1.78, 6.42, 26.63], [5.33, 6.68, 26.54], [3.48, 5.98, 26.3], [7.23, 7.31, 26.42], [6.36, 8.51, 47.12], [3.19, 9.02, 47.2], [1.15, 8.72, 46.53], [4.8, 9.06, 46.39], [5.17, 0.48, 45.98], [1.75, 1.83, 45.9], [4.51, 8.16, 44.87], [0.84, 9.79, 44.83], [1.73, 1.18, 44.26], [5.27, 1.26, 44.16], [3.34, 0.44, 44.02], [7.09, 2.17, 43.99], [2.08, 7.91, 43.27], [5.85, 9.67, 43.2], [3.86, 8.91, 43.02], [0.2, 8.88, 42.99], [1.11, 0.24, 42.47], [4.75, 2.0, 42.3], [0.09, 8.18, 41.35], [3.73, 9.89, 41.22], [4.67, 1.25, 40.68], [0.98, 1.25, 40.66], [6.27, 0.48, 40.48], [2.77, 2.23, 40.45], [4.99, 7.95, 39.67], [1.49, 9.7, 39.64], [6.78, 8.93, 39.46], [3.09, 8.93, 39.44], [4.03, 0.29, 38.9], [0.43, 2.01, 38.77], [3.02, 8.2, 37.8], [6.66, 9.91, 37.67], [0.36, 1.27, 37.13], [3.91, 1.27, 37.11], [1.96, 0.5, 36.93], [5.7, 2.25, 36.9], [0.68, 7.97, 36.11], [4.42, 9.73, 36.09], [2.47, 8.95, 35.91], [6.02, 8.95, 35.89], [6.96, 0.31, 35.35], [3.36, 2.03, 35.22], [5.95, 8.22, 34.25], [2.35, 9.94, 34.11], [3.28, 1.29, 33.58], [6.84, 1.29, 33.56], [4.89, 0.52, 33.38], [1.39, 2.27, 33.35], [3.61, 7.99, 32.56], [0.11, 9.75, 32.54], [5.4, 8.98, 32.35], [1.71, 8.97, 32.34], [2.65, 0.33, 31.8], [6.28, 2.05, 31.66], [1.62, 8.2, 30.73], [5.24, 9.98, 30.54], [6.18, 1.34, 30.02], [2.53, 1.35, 30.02], [0.54, 0.56, 29.84], [4.33, 2.3, 29.74], [6.48, 8.05, 29.02], [3.02, 9.81, 29.02], [1.05, 8.94, 28.92], [4.62, 9.04, 28.77], [5.59, 0.38, 28.2], [1.94, 2.05, 28.11], [4.43, 8.52, 27.05], [0.95, 9.76, 27.11], [1.65, 1.09, 26.62], [5.41, 1.33, 26.44], [3.36, 0.89, 25.97], [0.28, 1.97, 25.93]], "largest_force_eV_per_A": 0.031}, "notes_on_the_results": {"warnings": ["Lu₂Sn₂O₇'s bare levels, and so the dipole, are those of its partly filled plane, and may be far from a real surface's. So may the line-up, where the crystals hardly bond."]}, "run_times": ["structure search with the learned potential PET-MAD and D3 (254 atoms): 876 s on 16 vCPUs (AMD EPYC).", "r²SCAN+rVV10 potentials and edges of a bulk crystal in our DFT code (22 atoms): 13 s on 16 vCPUs (Intel Xeon).", "HSE06 band edges of a bulk crystal in our DFT code (22 atoms): 126 s on 60 vCPUs (AMD EPYC).", "r²SCAN+rVV10 potentials and edges of a bulk crystal in our DFT code (12 atoms): 5 s on 16 vCPUs (AMD EPYC).", "HSE06 band edges of a bulk crystal in our DFT code (12 atoms): 13 s on 16 vCPUs (AMD EPYC).", "r²SCAN+rVV10 relaxation of a slab in our DFT code, 3 runs (110 to 254 atoms): 267 to 3,514 s each on 16 vCPUs (AMD EPYC).", "r²SCAN+rVV10 single point of a slab in our DFT code, 3 runs (110 to 254 atoms): 248 to 3,061 s each on 16 vCPUs (AMD EPYC, Intel Xeon).", "r²SCAN+rVV10 relaxation of a slab in our DFT code, 2 runs (144 atoms): 99 to 113 s each on 16 vCPUs (AMD EPYC).", "r²SCAN+rVV10 single point of a slab in our DFT code, 2 runs (144 atoms): 88 to 104 s each on 16 vCPUs (AMD EPYC)."]}